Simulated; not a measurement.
{"formula": "SrSb2F12", "space_group": "P-1", "property": "Bader charges", "method": {"name": "r²SCAN+rVV10, with Bader's analysis of the density", "program": "our DFT code", "known_error": "In our tests on over 100 crystals, our DFT code's and VASP's mean charges of an element differed by 0.01 e in the median, and by about 0.3 e at most, in perchlorates, where our DFT code's match a calculation with all the electrons."}, "notes": ["Sites are numbered by element in the order of the structure's list, and are given only where an element's atoms differ by 0.05 e or more.", "A Bader charge is not an oxidation state: in a salt it's usually smaller, and in an alloy it also counts how the atoms share the space.", "Our own script averages the atoms' charges, and gives any maximum of the density on a bond between two like atoms of a non-metal or metalloid to those atoms.", "The values leave out spin–orbit coupling.", "The remaining notes are on the crystal's structure and ground state.", "The gap of a halide in r²SCAN+rVV10 is typically 25 to 35% too narrow, by our tests."], "caution": "The crystal's structure or ground state is in some doubt; see the notes after the results.", "structure": {"cell": {"a": 4.785, "b": 4.815, "c": 8.762, "alpha": 100.92, "beta": 91.37, "gamma": 97.77}, "sites": [["Sr", "1a", 0, 0, 0], ["Sb", "2i", 0.4113, 0.3062, 0.7246], ["F", "2i", 0.1704, 0.9541, 0.717], ["F", "2i", 0.1295, 0.4531, 0.8615], ["F", "2i", 0.2404, 0.4049, 0.555], ["F", "2i", 0.3559, 0.3358, 0.2115], ["F", "2i", 0.3041, 0.8594, 0.3832], ["F", "2i", 0.4425, 0.7946, 0.0872]], "relaxed_in": "r²SCAN+rVV10", "starting_structure": "a guess, made by putting other elements into another crystal's structure, and relaxing or resizing it with learned potentials"}, "values": {"mean_charges_e": {"Sr": 1.79, "Sb": 3.4, "F": -0.71}, "charges_of_unlike_sites_e": {"F1": -0.72, "F2": -0.75, "F3": -0.66, "F4": -0.72, "F5": -0.68, "F6": -0.75}, "mean_basin_volumes_Å3": {"Sr": 16.5, "Sb": 8.2, "F": 13.6}}, "ground_state": {"method": "r²SCAN+rVV10", "program": "our DFT code", "energy_above_hull_meV_per_atom": 0, "magnetic_order": "none"}, "notes_on_the_results": {"notes": ["The remaining notes are on the crystal's structure and ground state.", "The crystal's relaxation moved far from the starting structure."]}, "run_times": {"this_property": ["Our DFT code, r²SCAN+rVV10 single point with Bader charges (15 atoms, 216 k-points): 12 s on 16 vCPUs (AMD EPYC)."]}}